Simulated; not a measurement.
{"formula": "Cu2Cr3GeS8", "space_group": "R-3m", "property": "magnetic ground state among collinear orders", "method": {"name": "r²SCAN", "program": "dft", "known_error": "On metals of V to Ni other than oxides and halides in our tests, it told rightly whether a magnet has a net moment or is an antiferromagnet in 82 of 96, made strong magnets' net moments 14% too large on average, and gave moments to 13 of 22 that have no magnetic order. Its competing phases and elements may have used one too. Put on one zero, their energies agreed within 0.13 meV per atom in nine of ten, but about one magnetic run in fifty ended in another state."}, "notes": ["The moments are spins alone, and a site's is that within a sphere whose radius is about 0.4 of its atom's shortest bond.", "A label such as S1 counts that element's sites, in the structure's order.", "Without a U, r²SCAN can turn an insulating sulfide or selenide with moments into a metal, as r²SCAN did GaV₄S₈ in our tests, though most such metals had no gap in HSE06 either.", "r²SCAN can give a metal moments that are too large, or that the real one lacks, and can choose the wrong order."], "caution": "Some of these results are doubtful; see the notes after them.", "structure": {"cell": {"a": 6.971, "c": 17.23}, "sites": [["Cu", "6c", 0, 0, 0.3728], ["Cr", "9d", 0.5, 0, 0.5], ["Ge", "3a", 0, 0, 0], ["S", "6c", 0, 0, 0.2417], ["S", "18h", 0.1578, 0.8422, 0.0867]], "relaxed_in": "r²SCAN", "starting_structure": "a guess, made by putting other elements into another crystal's structure, and relaxing or resizing it with learned potentials"}, "values": {"magnetic_order": "antiferromagnetic", "kind_of_order_is_decided_in_this_method": true, "net_moment_μB_per_formula_unit": 0.0, "site_moments_μB": {"Cu": [0.07, -0.07], "Cr": [2.68, -2.68], "S1": [0.07, -0.07], "S2": [0.08, -0.08]}, "list_of_orders": [{"order": "the ground state's order (spins opposed in none of the Cr–Cr pairs at 3.49 Å, none at 6.04 Å and all at 6.09 Å)", "energy_meV_per_magnetic_atom": -16.6}, {"order": "parallel spins", "energy_meV_per_magnetic_atom": 0}, {"order": "spins opposed in 1/3 of the Cr–Cr pairs at 3.49 Å, 2/3 at 6.04 Å and 1/3 at 6.09 Å", "energy_meV_per_magnetic_atom": 11.7}, {"order": "spins opposed in 2/3 of the Cr–Cr pairs at 3.49 Å, 1/3 at 6.04 Å and 2/3 at 6.09 Å", "energy_meV_per_magnetic_atom": 18.8}]}, "ground_state": {"method": "r²SCAN", "program": "dft", "energy_above_hull_meV_per_atom": 0}, "notes_on_the_results": {"notes": ["By their coarse meshes of k-points, the list's energies can be several meV off.", "Spins are parallel out to 6.04 Å, and opposed in all of the Cr–Cr pairs at 6.09 Å and in none at 6.97 Å. The spins form alternating (001) layers, 5.7 Å apart.", "This is the lowest state found from eight collinear starts. The list's distances and energies, per Cr, are from rougher runs with fewer k-points, on the structure relaxed from parallel spins. With the two compared states relaxed and with the full k-points, this state lies 17.4 meV per Cr below parallel spins. The list leaves out further states, from +20 up."]}}